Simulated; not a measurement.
{"formula": "BaSnTe2", "space_group": "P2_1/c", "property": "infrared spectrum", "method": {"name": "r²SCAN+rVV10, from the harmonic vibrations at Γ and the Born charges, with the response to a field in r²SCAN", "program": "dft", "known_error": "In our tests of r²SCAN on 200 measured infrared and Raman lines of 41 crystals, half of the frequencies were within 1.6% and nine in ten within 7%, soft ones worst, but no intensity was compared with a measurement."}, "notes": ["By symmetry, the optical modes are 12Ag + 12Bg, seen in Raman spectra alone; and 11Au + 10Bu, seen in infrared spectra alone.", "Only a few kinds of bond are examined in naming a mode's motion, so it may also stretch others.", "The lines are at their harmonic, transverse frequencies. Stability away from Γ wasn't calculated. Intensities are areas, averaged over directions and for a mole of the formula as it's written. A relative one has the largest as 100, and is null where symmetry forbids the line. Brackets give the direction of the field that is absorbed. Only the main shares of the kinetic energy are given.", "The values leave out spin–orbit coupling.", "The remaining notes are on the crystal's structure and ground state.", "The gap in r²SCAN+rVV10 is typically 20 to 30% too narrow, by our tests."], "caution": "Some of these results are doubtful; see the notes after them.", "structure": {"cell": {"a": 6.802, "b": 12.942, "c": 6.847, "beta": 98.03}, "sites": [["Ba", "4e", 0.1082, 0.1045, 0.2879], ["Sn", "4e", 0.5773, 0.135, 0.8346], ["Te", "4e", 0.1495, 0.1306, 0.7961], ["Te", "4e", 0.3848, 0.6433, 0.0989]], "relaxed_in": "r²SCAN+rVV10", "starting_structure": "a guess, made by putting other elements into another crystal's structure, and relaxing or resizing it with learned potentials"}, "values": {"infrared_active_lines": 21, "strongest_line_cm-1": 116, "its_intensity_km_per_mol": 93.7, "total_intensity_km_per_mol": 650, "highest_polar_longitudinal_frequency_cm-1": 158, "lines": [{"frequency_cm-1": 21, "symmetry": "Au (∥ b)", "relative_intensity": 4, "raman_active": false, "kinetic_energy": "Te 43%, Ba 42%"}, {"frequency_cm-1": 23, "symmetry": "Ag", "relative_intensity": null, "raman_active": true, "kinetic_energy": "Te 45%, Sn 31%, Ba 24%"}, {"frequency_cm-1": 24, "symmetry": "Bg", "relative_intensity": null, "raman_active": true, "kinetic_energy": "Te 44%, Ba 36%, Sn 21%"}, {"frequency_cm-1": 30, "symmetry": "Ag", "relative_intensity": null, "raman_active": true, "kinetic_energy": "Te 50%, Ba 31%, Sn 19%"}, {"frequency_cm-1": 35, "symmetry": "Bg", "relative_intensity": null, "raman_active": true, "kinetic_energy": "Te 39%, Sn 32%, Ba 28%"}, {"frequency_cm-1": 35, "symmetry": "Bu (⊥ b)", "relative_intensity": 4, "raman_active": false, "kinetic_energy": "Te 45%, Sn 29%, Ba 26%"}, {"frequency_cm-1": 38, "symmetry": "Au (∥ b)", "relative_intensity": 0, "raman_active": false, "kinetic_energy": "Te 45%, Ba 45%"}, {"frequency_cm-1": 39, "symmetry": "Ag", "relative_intensity": null, "raman_active": true, "kinetic_energy": "Te 57%, Sn 24%, Ba 18%"}, {"frequency_cm-1": 45, "symmetry": "Ag", "relative_intensity": null, "raman_active": true, "kinetic_energy": "Te 49%, Ba 37%"}, {"frequency_cm-1": 45, "symmetry": "Ag", "relative_intensity": null, "raman_active": true, "kinetic_energy": "Te 46%, Sn 31%, Ba 23%"}, {"frequency_cm-1": 48, "symmetry": "Bg", "relative_intensity": null, "raman_active": true, "kinetic_energy": "Te 50%, Ba 38%"}, {"frequency_cm-1": 50, "symmetry": "Bu (⊥ b)", "relative_intensity": 5, "raman_active": false, "kinetic_energy": "Te 56%, Sn 40%"}, {"frequency_cm-1": 50, "symmetry": "Bg", "relative_intensity": null, "raman_active": true, "kinetic_energy": "Te 53%, Sn 39%"}, {"frequency_cm-1": 52, "symmetry": "Au (∥ b)", "relative_intensity": 3, "raman_active": false, "kinetic_energy": "Te 43%, Sn 29%, Ba 28%"}, {"frequency_cm-1": 52, "symmetry": "Au (∥ b)", "relative_intensity": 19, "raman_active": false, "kinetic_energy": "Te 47%, Ba 28%, Sn 25%"}, {"frequency_cm-1": 56, "symmetry": "Bu (⊥ b)", "relative_intensity": 22, "raman_active": false, "kinetic_energy": "Te 45%, Ba 38%, Sn 17%"}, {"frequency_cm-1": 61, "symmetry": "Au (∥ b)", "relative_intensity": 1, "raman_active": false, "kinetic_energy": "Sn 47%, Te 40%"}, {"frequency_cm-1": 65, "symmetry": "Ag", "relative_intensity": null, "raman_active": true, "kinetic_energy": "Te 41%, Ba 38%, Sn 21%"}, {"frequency_cm-1": 66, "symmetry": "Bg", "relative_intensity": null, "raman_active": true, "kinetic_energy": "Te 47%, Sn 41%"}, {"frequency_cm-1": 82, "symmetry": "Bg", "relative_intensity": null, "raman_active": true, "kinetic_energy": "Ba 67%, Te 27%"}, {"frequency_cm-1": 93, "symmetry": "Bu (⊥ b)", "relative_intensity": 44, "raman_active": false, "kinetic_energy": "Ba 68%, Te 18%"}, {"frequency_cm-1": 95, "symmetry": "Bu (⊥ b)", "relative_intensity": 81, "raman_active": false, "kinetic_energy": "Te 48%, Sn 33%, Ba 19%", "motion": "stretches Sn–Te"}, {"frequency_cm-1": 97, "symmetry": "Ag", "relative_intensity": null, "raman_active": true, "kinetic_energy": "Sn 50%, Te 48%", "motion": "stretches Sn–Te"}, {"frequency_cm-1": 98, "symmetry": "Bg", "relative_intensity": null, "raman_active": true, "kinetic_energy": "Te 79%, Ba 17%"}, {"frequency_cm-1": 102, "symmetry": "Bu (⊥ b)", "relative_intensity": 41, "raman_active": false, "kinetic_energy": "Te 78%"}, {"frequency_cm-1": 103, "symmetry": "Au (∥ b)", "relative_intensity": 43, "raman_active": false, "kinetic_energy": "Te 60%, Ba 26%"}, {"frequency_cm-1": 106, "symmetry": "Au (∥ b)", "relative_intensity": 8, "raman_active": false, "kinetic_energy": "Te 63%, Sn 32%", "motion": "stretches Sn–Te"}, {"frequency_cm-1": 106, "symmetry": "Ag", "relative_intensity": null, "raman_active": true, "kinetic_energy": "Te 63%, Ba 35%"}, {"frequency_cm-1": 107, "symmetry": "Bg", "relative_intensity": null, "raman_active": true, "kinetic_energy": "Te 56%, Sn 41%", "motion": "stretches Sn–Te"}, {"frequency_cm-1": 112, "symmetry": "Bu (⊥ b)", "relative_intensity": 70, "raman_active": false, "kinetic_energy": "Te 63%, Ba 35%"}, {"frequency_cm-1": 113, "symmetry": "Bg", "relative_intensity": null, "raman_active": true, "kinetic_energy": "Te 58%, Ba 39%"}, {"frequency_cm-1": 116, "symmetry": "Au (∥ b)", "relative_intensity": 35, "raman_active": false, "kinetic_energy": "Te 56%, Ba 43%"}, {"frequency_cm-1": 116, "symmetry": "Bu (⊥ b)", "relative_intensity": 100, "raman_active": false, "kinetic_energy": "Te 54%, Ba 46%"}, {"frequency_cm-1": 117, "symmetry": "Ag", "relative_intensity": null, "raman_active": true, "kinetic_energy": "Te 54%, Ba 44%"}, {"frequency_cm-1": 119, "symmetry": "Au (∥ b)", "relative_intensity": 14, "raman_active": false, "kinetic_energy": "Te 59%, Ba 40%"}, {"frequency_cm-1": 121, "symmetry": "Bg", "relative_intensity": null, "raman_active": true, "kinetic_energy": "Ba 51%, Te 49%"}, {"frequency_cm-1": 123, "symmetry": "Ag", "relative_intensity": null, "raman_active": true, "kinetic_energy": "Te 53%, Ba 46%"}, {"frequency_cm-1": 131, "symmetry": "Ag", "relative_intensity": null, "raman_active": true, "kinetic_energy": "Te 50%, Sn 49%", "motion": "stretches Sn–Te"}, {"frequency_cm-1": 131, "symmetry": "Au (∥ b)", "relative_intensity": 60, "raman_active": false, "kinetic_energy": "Te 51%, Sn 49%", "motion": "stretches Sn–Te"}, {"frequency_cm-1": 133, "symmetry": "Bu (⊥ b)", "relative_intensity": 68, "raman_active": false, "kinetic_energy": "Sn 53%, Te 47%", "motion": "stretches Sn–Te"}, {"frequency_cm-1": 137, "symmetry": "Bg", "relative_intensity": null, "raman_active": true, "kinetic_energy": "Sn 50%, Te 50%", "motion": "stretches Sn–Te"}, {"frequency_cm-1": 143, "symmetry": "Bu (⊥ b)", "relative_intensity": 61, "raman_active": false, "kinetic_energy": "Sn 52%, Te 47%", "motion": "stretches Sn–Te"}, {"frequency_cm-1": 144, "symmetry": "Ag", "relative_intensity": null, "raman_active": true, "kinetic_energy": "Sn 54%, Te 44%", "motion": "stretches Sn–Te"}, {"frequency_cm-1": 148, "symmetry": "Au (∥ b)", "relative_intensity": 11, "raman_active": false, "kinetic_energy": "Sn 55%, Te 43%", "motion": "stretches Sn–Te"}, {"frequency_cm-1": 154, "symmetry": "Bg", "relative_intensity": null, "raman_active": true, "kinetic_energy": "Sn 50%, Te 48%", "motion": "stretches Sn–Te"}]}, "ground_state": {"method": "r²SCAN+rVV10", "program": "dft", "energy_above_hull_meV_per_atom": 24, "magnetic_order": "none"}, "notes_on_the_results": {"notes": ["The second strongest line, at 95 cm⁻¹, is 81% as strong as the strongest, so a small error could make them change places.", "The Born charges, as means over directions and each element's atoms, are 2.84 for Ba, 2.29 for Sn and −2.57 for Te. A line's dipole needn't follow from the mean Born charges, since their principal values run from 1.06 to 3.16 for Sn and from −3.79 to −1.79 for Te.", "The remaining notes are on the crystal's structure and ground state.", "The crystal's relaxation moved far from the starting structure."]}, "run_times": {"this_property": ["r²SCAN+rVV10 finite-difference Γ-point phonons with their ground state (16 atoms, 36 k-points): 1.8 min on 16 vCPUs (AMD EPYC).", "r²SCAN DFPT permittivity and Born charges with their ground state (16 atoms, 36 k-points, 256-point k-mesh for the density and further k-points of its own for the field's response): 14 min on 16 vCPUs (Intel Xeon).", "Together these used 4.1 vCPU-hours."]}}